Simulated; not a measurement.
{"material": "Pnma PdSi(011) on I-42m Ag₂ZnSnS₄(103)", "family": "metals on semiconductors and insulators", "design": {"substrate": "Ag2ZnSnS4", "film": "PdSi", "fit": 1}, "method": "One abrupt interface between two stoichiometric slabs in vacuum, at 0 K, with the film strained to the substrate. Each crystal was relaxed beforehand in r²SCAN+rVV10 in VASP. The learned potential PET-MAD ranked its faces and endings, and with D3 chose the arrangement, and but for a ferromagnet set the film's thinning and inner displacements and each slab's far face, which DFT holds as they are. r²SCAN+rVV10 in our DFT code (PAW, 480 eV, dipole correction) relaxed up to 6 Å on each side of the interface, and the same atoms of each slab alone, for up to three pairs of endings. The values are those of the pair with the highest work of separation less what its two cuts cost in the potential. Band edges are those of the unstrained bulk crystals in HSE06, plus any spin–orbit shift from r²SCAN in VASP, lined up by the atoms' potentials in each slab's middle, and followed to the interface along any field there.", "check_against_measurements": {"summary": "The barriers were compared with published measurements on 249 pairs, whatever face was measured and with a pair's two barriers related by its measured gap, and were 0.45 eV off for electrons and 0.53 for holes (root mean square), with the largest misses on wide gaps. Their differences between two substrates under one metal beat predicting none, though for electrons only narrowly without the gaps of over 5 eV, but those between two metals on one substrate didn't: they were 0.44 eV off against 0.38, though 70% of those measured at 0.2 eV or more had the right sign. The works were compared with those of 62 pairs, mostly from liquid drops on ceramics or glass and then raised by 28% (the median by which the solid metals' calculated surface energies exceed their liquids' measured surface tensions), and were 0.76 J/m² too high on average, most of all on nitrides, SiC and diamond, and their differences were worse than predicting none (1.04 against 0.54 J/m²). The dipole is unchecked. Where two metals' barriers were calculated to differ by 0.65 eV or more, the measured difference was typically a third of that, so a ranking of metals is the calculation's, and may not hold in real contacts. The 25 electron barriers that were calculated at 0.6 eV or less, with 1.5 eV or more for holes, were 0.5 eV too low on average. About a fifth of the library was added after this comparison: most of its magnets, ordered alloys and semimetals, every crystal of over 24 atoms, and those with Pr, Nd or a noble gas. Eleven electron barriers with those metals, seven of them Cr's, were then 0.77 eV off, or 0.43 without Cr on BN, which was 2.2 eV too low. Three more were stopped unfinished.", "properties": {"electron barrier": {"bar": "missed, with an error in a change of substrate of 0.63 eV, against a bar of 0.40 and 1.31 for predicting no change", "least_change_taken_as_resolved": "0.65 eV"}, "hole barrier": {"bar": "missed, with an error in a change of substrate of 0.80 eV, against a bar of 0.40 and 1.71 for predicting no change", "least_change_taken_as_resolved": "0.8 eV"}}, "failed": {"a barrier's change between two metals on one substrate": "an error of 0.44 eV, against a bar of 0.40 and 0.38 for predicting no change", "work of separation": "an error in a change of 1.04 J/m², against a bar of 0.45 and 0.54 for predicting no change"}}, "known_limit": "Against measurements of liquid metals on crystals with a gap, this method's works of separation did worse than predicting no change. They are those of ideal, clean faces, and can be many times the measured ones, above all on diamond, SiC and nitrides. Where a line on other endings gives only their values, their warnings weren't printed. Such an ending may have a field, charge in its bands, next to no gap or rearranged atoms, as about half of those in a test of junctions did. Our DFT code often warns that a k-mesh, which is shifted off Γ, lacks the crystal's symmetry. For 107 bulk crystals with that warning, the HSE06 gaps were within 0.1 eV of VASP's. Its effect on the slabs is untested.", "warnings": ["Nothing tests whether the two crystals would react, or whether this interface could be grown. Other faces, endings or oxygen contents can give very different values."], "caution": "Some of these results are doubtful; see the notes after them.", "substrate": {"formula": "Ag2ZnSnS4", "space_group": "I-42m", "lattice_lengths_A": [5.451, 5.451, 12.152], "face": "(103)", "cells_in_the_ending": 1, "outer_planes_before_relaxing": "SnS, S at 0.6 Å, Ag at 1.1 Å, S at 1.6 Å", "hse06_gap_eV": 1.32, "spin_orbit_coupling_included": true, "bare_ionisation_energy_eV": 6.16, "bare_electron_affinity_eV": 4.83}, "film": {"formula": "PdSi", "space_group": "Pnma", "lattice_lengths_A": [5.599, 3.411, 6.148], "face": "(011)", "cells_in_the_ending": 1, "outer_planes_before_relaxing": "Si₂, Pd₂ at 0.8 Å, Pd₂ at 1.1 Å, Si₂ at 1.9 Å", "bare_work_function_eV": 4.93}, "fit": "3 cells of PdSi(011) on 2 of Ag₂ZnSnS₄(103), with [100] along [010], in 111.0 Å² and 208 atoms; the film is strained by −2.6% and −3.4% in the plane and +3.5% along its normal", "values": {"electron_barrier_eV": 0.21, "hole_barrier_eV": 1.12, "work_of_separation_J_per_m2": 1.41, "shortest_distance_across_A": 2.14, "interface_dipole_eV": -0.11}, "standard_errors": {"electron_barrier_eV": 0.2, "hole_barrier_eV": 0.2}, "definitions": {"electron_barrier_eV": "The substrate's conduction edge less the Fermi level.", "hole_barrier_eV": "The Fermi level less the substrate's valence edge.", "work_of_separation_J_per_m2": "The energy to part the interface into two relaxed slabs, with the film still strained.", "shortest_distance_across_A": "The shortest distance between an atom of the substrate and one of the film.", "interface_dipole_eV": "How far joining raises the film's levels against the substrate's, from where a common vacuum level puts them.", "standard_errors": "Rough allowances for tied endings, a field in a slab or charge in r²SCAN's bands. They aren't statistical, and leave out the method's own error."}, "search": ["the learned potential PET-MAD, with D3's dispersion, relaxed 32 placings of 2 pairs of endings, and has a work of separation of 1.41 J/m² for this one", "Ag₂ZnSnS₄ ends, before relaxing and in one cell of its face, in SnS, S at 0.6 Å, Ag at 1.1 Å, S at 1.6 Å", "PdSi ends, before relaxing and in one cell of its face, in Si₂, Pd₂ at 0.8 Å, Pd₂ at 1.1 Å, Si₂ at 1.9 Å"], "other_endings": ["in the same DFT with Ag₂ZnSnS₄ ending in Ag, S at 0.5 Å, Zn at 0.8 Å, S at 1.1 Å, which ranks 0.06 J/m² behind: electron barrier 0.27 eV, hole barrier 1.06 eV, dipole −0.08 eV and work of separation 1.35 J/m²"], "bonding": "shortest distance across 2.14 Å (Si–S, the film's atom first); contacts within 1.17 times their covalent radii and 0.7 Å of both atoms' shortest: Si–S 3.6 per nm² at 2.14–2.23 Å, Si–Ag 1.8 per nm² at 2.41–2.53 Å, Pd–Sn 2.7 per nm² at 2.58–3.20 Å, Pd–S 1.8 per nm² at 2.69–2.82 Å, Pd–Ag 1.8 per nm² at 3.03–3.08 Å", "structure": {"cell_A": [[5.451, 0.0, 0.0], [0.0, 20.373, 0.0], [0.0, 0.0, 48.0]], "symbols": "Ag S Zn S Ag S Sn S Ag S Zn S Ag S Sn S Ag S Zn S Ag S Sn S Ag S Zn S Ag S Sn S Ag S Zn S Ag S Sn S Ag S Zn S Ag S Sn S Ag S Zn S Ag S Sn S Ag S Zn S Ag S Sn S Ag S Zn S Ag S Sn S Ag S Zn S Ag S Sn S Ag S Zn S Ag S Sn S Ag S Zn S Ag S Sn S Ag S Zn S Ag S Sn S Ag S Zn S Ag S Sn S Si Si Pd Pd Pd Pd Si Si Si Si Pd Pd Pd Pd Si Si Si Si Pd Pd Pd Pd Si Si Si Si Pd Pd Pd Pd Si Si Si Si Pd Pd Pd Pd Si Si Si Si Pd Pd Pd Pd Si Si Si Si Pd Pd Pd Pd Si Si Si Si Pd Pd Pd Pd Si Si Si Si Pd Pd Pd Pd Si Si Si Si Pd Pd Pd Pd Si Si Si Si Pd Pd Pd Pd Si Si Si Si Pd Pd Pd Pd Si Si", "substrate_atoms": 112, "positions_from_the_learned_potential_A": [[2.62, 3.3, 7.52], [1.03, 1.69, 6.92], [4.95, 10.04, 7.77], [4.1, 8.09, 7.24], [0.08, 6.88, 8.65], [4.27, 4.33, 8.8], [5.35, 2.15, 9.03], [4.02, 0.12, 9.25], [3.09, 8.37, 9.52], [1.57, 6.3, 10.42], [2.74, 4.3, 10.62], [1.41, 2.41, 10.93], [2.74, 0.29, 11.42], [4.05, 8.45, 11.97], [0.0, 6.5, 12.26], [4.05, 4.54, 12.54], [0.0, 2.5, 13.07], [4.12, 0.4, 13.55], [2.73, 8.68, 13.88], [1.4, 6.78, 14.21], [2.73, 4.69, 14.69], [1.33, 2.64, 15.22], [2.73, 0.69, 15.51], [4.05, 8.92, 15.8], [0.0, 6.87, 16.32], [4.12, 4.77, 16.8], [0.0, 2.87, 17.13], [4.12, 0.97, 17.46], [2.73, 9.06, 17.94], [1.33, 7.02, 18.47], [2.73, 5.06, 18.76], [1.33, 3.11, 19.05], [2.73, 1.06, 19.57], [4.12, 9.15, 20.05], [0.0, 7.25, 20.38], [4.12, 5.35, 20.71], [0.0, 3.25, 21.2], [4.05, 1.2, 21.72], [2.73, 9.44, 22.01], [1.33, 7.48, 22.3], [2.73, 5.44, 22.82], [1.4, 3.34, 23.3], [2.71, 1.45, 23.62], [4.06, 9.82, 24.0], [5.25, 7.65, 24.29], [4.03, 5.56, 24.91], [5.43, 3.62, 25.25], [3.94, 1.71, 25.61], [2.65, 9.91, 26.15], [1.33, 7.8, 26.31], [2.47, 5.8, 26.59], [1.11, 4.09, 27.29], [2.95, 2.4, 27.83], [4.19, 10.1, 28.15], [0.22, 8.07, 28.47], [3.87, 6.2, 28.49], [5.34, 13.48, 7.52], [3.76, 11.87, 6.92], [2.23, 20.23, 7.77], [1.38, 18.28, 7.24], [2.81, 17.07, 8.65], [1.55, 14.52, 8.8], [2.62, 12.34, 9.03], [1.3, 10.3, 9.25], [0.37, 18.55, 9.52], [4.29, 16.49, 10.42], [0.02, 14.49, 10.62], [4.13, 12.59, 10.93], [0.01, 10.48, 11.42], [1.33, 18.64, 11.97], [2.73, 16.68, 12.26], [1.33, 14.73, 12.54], [2.73, 12.68, 13.07], [1.4, 10.59, 13.55], [0.0, 18.87, 13.88], [4.12, 16.97, 14.21], [0.0, 14.87, 14.69], [4.05, 12.83, 15.22], [0.0, 10.87, 15.51], [1.33, 19.1, 15.8], [2.73, 17.06, 16.32], [1.4, 14.96, 16.8], [2.73, 13.06, 17.13], [1.4, 11.16, 17.46], [0.0, 19.25, 17.94], [4.05, 17.2, 18.47], [0.0, 15.25, 18.76], [4.05, 13.29, 19.05], [0.0, 11.25, 19.57], [1.4, 19.34, 20.05], [2.73, 17.43, 20.38], [1.4, 15.53, 20.71], [2.73, 13.44, 21.2], [1.33, 11.39, 21.72], [0.0, 19.62, 22.01], [4.05, 17.67, 22.3], [0.0, 15.62, 22.82], [4.12, 13.52, 23.3], [0.05, 11.66, 23.68], [1.42, 19.91, 23.96], [2.8, 17.86, 24.52], [1.53, 15.71, 24.87], [2.82, 13.7, 25.34], [1.21, 11.94, 25.73], [4.99, 19.86, 25.62], [4.29, 17.72, 26.58], [0.01, 15.73, 26.55], [4.13, 14.05, 27.35], [0.42, 12.28, 28.47], [1.71, 20.26, 28.12], [0.01, 18.47, 28.63], [1.49, 16.39, 28.56], [0.52, 4.47, 41.08], [4.99, 1.08, 41.08], [1.4, 2.4, 40.26], [4.11, 19.38, 40.27], [1.32, 20.04, 39.95], [4.18, 3.06, 39.95], [2.35, 4.43, 39.23], [3.16, 1.03, 39.23], [0.44, 2.94, 38.15], [5.07, 19.92, 38.15], [1.43, 0.9, 37.31], [4.08, 4.29, 37.32], [1.37, 18.49, 36.94], [4.14, 1.51, 36.94], [2.33, 2.87, 36.11], [3.17, 19.84, 36.11], [0.47, 1.33, 35.11], [5.06, 4.74, 35.11], [1.43, 19.65, 34.22], [4.11, 2.71, 34.27], [1.37, 3.32, 33.9], [4.17, 20.3, 33.96], [2.37, 1.27, 33.14], [3.18, 4.68, 33.08], [0.4, 20.15, 32.0], [5.08, 3.16, 31.98], [1.51, 4.57, 31.25], [4.03, 1.09, 31.29], [1.38, 1.8, 31.06], [4.13, 18.69, 30.84], [2.33, 20.11, 30.17], [3.24, 3.08, 30.13], [0.52, 18.05, 41.08], [4.99, 14.66, 41.08], [1.4, 15.98, 40.26], [4.11, 12.59, 40.27], [1.32, 13.25, 39.95], [4.18, 16.65, 39.95], [2.35, 18.01, 39.23], [3.16, 14.61, 39.23], [0.44, 16.52, 38.15], [5.07, 13.13, 38.15], [1.43, 14.48, 37.31], [4.08, 17.87, 37.32], [1.37, 11.69, 36.94], [4.14, 15.09, 36.94], [2.33, 16.45, 36.11], [3.17, 13.05, 36.11], [0.44, 14.91, 35.11], [5.07, 18.31, 35.11], [1.4, 12.9, 34.28], [4.09, 16.26, 34.31], [1.37, 16.88, 33.94], [4.14, 13.49, 33.85], [2.33, 14.86, 33.03], [3.23, 18.23, 33.1], [0.43, 13.35, 31.98], [5.06, 16.71, 32.08], [1.45, 18.12, 31.42], [3.99, 14.75, 31.17], [1.3, 15.35, 30.92], [4.13, 12.02, 30.96], [2.26, 13.27, 29.94], [3.11, 16.68, 30.05], [0.52, 11.26, 41.08], [4.99, 7.87, 41.08], [1.4, 9.19, 40.26], [4.11, 5.8, 40.27], [1.32, 6.46, 39.95], [4.18, 9.85, 39.95], [2.35, 11.22, 39.23], [3.16, 7.82, 39.23], [0.44, 9.73, 38.15], [5.07, 6.34, 38.15], [1.43, 7.69, 37.31], [4.08, 11.08, 37.32], [1.37, 4.9, 36.94], [4.14, 8.3, 36.94], [2.33, 9.66, 36.11], [3.17, 6.26, 36.11], [0.44, 8.15, 35.11], [5.04, 11.53, 35.09], [1.42, 6.09, 34.31], [4.08, 9.49, 34.2], [1.34, 10.13, 33.92], [4.14, 6.71, 33.95], [2.28, 8.07, 33.08], [3.12, 11.47, 33.05], [0.45, 6.57, 32.08], [5.11, 10.0, 31.96], [1.48, 11.29, 31.14], [4.07, 7.95, 31.43], [1.4, 8.51, 30.78], [4.21, 5.18, 30.97], [2.41, 6.5, 30.1], [3.25, 9.91, 30.13]], "relaxed_positions_A": [[2.62, 3.3, 7.52], [1.03, 1.69, 6.92], [4.95, 10.04, 7.77], [4.1, 8.09, 7.24], [0.08, 6.88, 8.65], [4.27, 4.33, 8.8], [5.35, 2.15, 9.03], [4.02, 0.12, 9.25], [3.09, 8.37, 9.52], [1.57, 6.3, 10.42], [2.74, 4.3, 10.62], [1.41, 2.41, 10.93], [2.74, 0.29, 11.42], [4.05, 8.45, 11.97], [0.0, 6.5, 12.26], [4.05, 4.54, 12.54], [0.0, 2.5, 13.07], [4.12, 0.4, 13.55], [2.73, 8.68, 13.88], [1.4, 6.78, 14.21], [2.73, 4.69, 14.69], [1.33, 2.64, 15.22], [2.73, 0.69, 15.51], [4.05, 8.92, 15.8], [0.0, 6.87, 16.32], [4.12, 4.77, 16.8], [0.0, 2.87, 17.13], [4.12, 0.97, 17.46], [2.73, 9.06, 17.94], [1.33, 7.02, 18.47], [2.73, 5.06, 18.76], [1.33, 3.11, 19.05], [2.73, 1.06, 19.57], [4.12, 9.15, 20.05], [0.0, 7.25, 20.38], [4.12, 5.35, 20.71], [0.0, 3.25, 21.2], [4.05, 1.2, 21.72], [2.73, 9.44, 22.01], [1.33, 7.48, 22.3], [2.73, 5.44, 22.82], [1.4, 3.34, 23.3], [2.71, 1.46, 23.62], [4.05, 9.83, 24.0], [5.25, 7.68, 24.3], [4.04, 5.57, 24.89], [5.43, 3.62, 25.24], [3.95, 1.71, 25.6], [2.65, 9.93, 26.16], [1.33, 7.81, 26.31], [2.47, 5.8, 26.57], [1.11, 4.08, 27.28], [3.04, 2.47, 27.81], [4.19, 10.11, 28.18], [0.22, 8.06, 28.48], [3.88, 6.18, 28.45], [5.34, 13.48, 7.52], [3.76, 11.87, 6.92], [2.23, 20.23, 7.77], [1.38, 18.28, 7.24], [2.81, 17.07, 8.65], [1.55, 14.52, 8.8], [2.62, 12.34, 9.03], [1.3, 10.3, 9.25], [0.37, 18.55, 9.52], [4.29, 16.49, 10.42], [0.02, 14.49, 10.62], [4.13, 12.59, 10.93], [0.01, 10.48, 11.42], [1.33, 18.64, 11.97], [2.73, 16.68, 12.26], [1.33, 14.73, 12.54], [2.73, 12.68, 13.07], [1.4, 10.59, 13.55], [0.0, 18.87, 13.88], [4.12, 16.97, 14.21], [0.0, 14.87, 14.69], [4.05, 12.83, 15.22], [0.0, 10.87, 15.51], [1.33, 19.1, 15.8], [2.73, 17.06, 16.32], [1.4, 14.96, 16.8], [2.73, 13.06, 17.13], [1.4, 11.16, 17.46], [0.0, 19.25, 17.94], [4.05, 17.2, 18.47], [0.0, 15.25, 18.76], [4.05, 13.29, 19.05], [0.0, 11.25, 19.57], [1.4, 19.34, 20.05], [2.73, 17.43, 20.38], [1.4, 15.53, 20.71], [2.73, 13.44, 21.2], [1.33, 11.39, 21.72], [0.0, 19.62, 22.01], [4.05, 17.67, 22.3], [0.0, 15.62, 22.82], [4.12, 13.52, 23.3], [0.05, 11.66, 23.67], [1.42, 19.92, 23.95], [2.8, 17.89, 24.54], [1.55, 15.71, 24.83], [2.81, 13.7, 25.33], [1.2, 11.94, 25.71], [4.98, 19.85, 25.6], [4.31, 17.73, 26.56], [0.03, 15.73, 26.5], [4.13, 14.07, 27.31], [0.37, 12.35, 28.5], [1.68, 20.25, 28.18], [0.0, 18.42, 28.65], [1.51, 16.37, 28.51], [0.52, 4.54, 41.2], [5.0, 1.15, 41.2], [1.41, 2.48, 40.39], [4.11, 19.45, 40.4], [1.33, 20.11, 40.07], [4.19, 3.14, 40.07], [2.35, 4.5, 39.36], [3.17, 1.11, 39.36], [0.44, 3.01, 38.27], [5.07, 19.99, 38.28], [1.43, 0.97, 37.44], [4.09, 4.36, 37.44], [1.37, 18.56, 37.06], [4.14, 1.58, 37.06], [2.34, 2.94, 36.23], [3.18, 19.91, 36.23], [0.46, 1.35, 35.2], [5.08, 4.77, 35.22], [1.45, 19.68, 34.26], [4.11, 2.75, 34.34], [1.37, 3.34, 34.01], [4.18, 20.32, 34.06], [2.41, 1.32, 33.18], [3.16, 4.71, 33.15], [0.39, 20.14, 32.05], [5.11, 3.13, 32.01], [1.54, 4.55, 31.27], [4.04, 1.07, 31.32], [1.4, 1.78, 31.09], [4.14, 18.65, 30.86], [2.34, 20.08, 30.21], [3.26, 3.06, 30.14], [0.52, 18.12, 41.2], [5.0, 14.73, 41.2], [1.41, 16.06, 40.39], [4.11, 12.66, 40.4], [1.33, 13.32, 40.07], [4.19, 16.72, 40.07], [2.35, 18.09, 39.36], [3.17, 14.69, 39.36], [0.44, 16.59, 38.27], [5.07, 13.2, 38.28], [1.43, 14.55, 37.44], [4.09, 17.95, 37.44], [1.37, 11.77, 37.06], [4.14, 15.16, 37.06], [2.34, 16.52, 36.23], [3.18, 13.12, 36.23], [0.42, 14.95, 35.22], [5.09, 18.35, 35.22], [1.41, 12.95, 34.36], [4.09, 16.3, 34.38], [1.37, 16.89, 34.04], [4.14, 13.51, 33.96], [2.36, 14.89, 33.09], [3.23, 18.27, 33.16], [0.41, 13.31, 32.02], [5.06, 16.69, 32.13], [1.47, 18.12, 31.48], [3.99, 14.73, 31.19], [1.29, 15.33, 30.98], [4.12, 11.99, 30.99], [2.23, 13.25, 29.96], [3.05, 16.66, 30.09], [0.52, 11.33, 41.2], [5.0, 7.94, 41.2], [1.41, 9.27, 40.39], [4.11, 5.87, 40.4], [1.33, 6.53, 40.07], [4.19, 9.93, 40.07], [2.35, 11.3, 39.36], [3.17, 7.9, 39.36], [0.44, 9.8, 38.27], [5.07, 6.41, 38.28], [1.43, 7.76, 37.44], [4.09, 11.16, 37.44], [1.37, 4.98, 37.06], [4.14, 8.37, 37.06], [2.34, 9.73, 36.23], [3.18, 6.33, 36.23], [0.43, 8.19, 35.21], [5.05, 11.55, 35.19], [1.43, 6.14, 34.36], [4.08, 9.53, 34.23], [1.34, 10.16, 34.03], [4.15, 6.74, 34.05], [2.29, 8.12, 33.13], [3.08, 11.53, 33.09], [0.46, 6.56, 32.12], [5.15, 9.99, 32.01], [1.48, 11.27, 31.16], [4.06, 7.96, 31.46], [1.4, 8.47, 30.78], [4.23, 5.16, 31.06], [2.5, 6.49, 30.13], [3.25, 9.89, 30.15]], "largest_force_eV_per_A": 0.029}, "notes_on_the_results": {"warnings": ["The Fermi level has reached r²SCAN's own conduction band, whose carriers hold it back, so the barriers are less sure. The edges are read just behind the relaxed atoms.", "The interface has rearranged, moving an atom of Sn in Ag₂ZnSnS₄ by 2.7 Å. The work includes that, and another search could end elsewhere."]}, "run_times": ["structure search with the learned potential PET-MAD and D3 (208 atoms): 394 s on 16 vCPUs (AMD EPYC).", "r²SCAN+rVV10 potentials and edges of a bulk crystal in our DFT code (8 atoms): 5 s on 16 vCPUs (AMD EPYC).", "HSE06 band edges of a bulk crystal in our DFT code (8 atoms): 12 s on 16 vCPUs (AMD EPYC).", "r²SCAN+rVV10 relaxation of a slab in our DFT code, 5 runs (96 to 208 atoms): 156 to 1,561 s each on 16 vCPUs (AMD EPYC, Intel Xeon).", "r²SCAN+rVV10 single point of a slab in our DFT code, 2 runs (208 atoms): 299 to 365 s each on 60 vCPUs (AMD EPYC).", "r²SCAN+rVV10 single point of a slab in our DFT code, 3 runs (96 to 112 atoms): 81 to 141 s each on 16 vCPUs (AMD EPYC)."]}